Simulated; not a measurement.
{"formula": "MgAu2O4", "space_group": "I4_1/a", "property": "infrared spectrum", "method": {"name": "r²SCAN, from the harmonic vibrations at Γ and the Born charges", "program": "dft", "known_error": "In our tests of r²SCAN on 200 measured infrared and Raman lines of 41 crystals, half of the frequencies were within 1.6% and nine in ten within 7%, soft ones worst, but no intensity was compared with a measurement."}, "notes": ["By symmetry, the optical modes are 3Ag + 4Bg + 4Eg, seen in Raman spectra alone; 6Au + 6Eu, seen in infrared spectra alone; and 6Bu, seen in neither.", "Only a few kinds of bond are examined in naming a mode's motion, so it may also stretch others.", "The lines are at their harmonic, transverse frequencies, and a negative one is imaginary. Stability away from Γ wasn't calculated. Intensities are areas, averaged over directions and for a mole of the formula as it's written. A relative one has the largest as 100, and is null where symmetry forbids the line. Brackets give the direction of the field that is absorbed. Only the main shares of the kinetic energy are given.", "The values leave out spin–orbit coupling.", "The remaining notes are on the crystal's structure and ground state.", "In our tests on compounds of Rh, Ir, Pd, Pt or Au with oxygen or a halogen, the gap in r²SCAN was typically 30 to 50% narrower than HSE06's, which may itself be too wide.", "With spin–orbit coupling a gap in r²SCAN is usually too narrow, so it needn't be nearer the real one than the gap without."], "caution": "Some of these results are doubtful; see the notes after them.", "structure": {"origin_choice": 2, "cell": {"a": 5.697, "c": 10.212}, "sites": [["Mg", "4a", 0, 0.25, 0.125], ["Au", "8d", 0, 0, 0.5], ["O", "16f", 0.1852, 0.0607, 0.3351]], "relaxed_in": "r²SCAN", "starting_structure": "a guess, made by putting other elements into another crystal's structure, and relaxing or resizing it with learned potentials"}, "values": {"infrared_active_lines": 12, "strongest_line_cm-1": null, "as_calculated_for_the_unstable_structure": {"strongest_line_cm-1": 613, "its_intensity_km_per_mol": 935, "total_intensity_km_per_mol": 3285, "highest_polar_longitudinal_frequency_cm-1": 675, "lines": [{"frequency_cm-1": -75, "symmetry": "Au (∥ c)", "relative_intensity": 21, "raman_active": false, "kinetic_energy": "Mg 94%"}, {"frequency_cm-1": -40, "symmetry": "Bg", "relative_intensity": null, "raman_active": true, "kinetic_energy": "Mg 89%"}, {"frequency_cm-1": 110, "symmetry": "Bu", "relative_intensity": null, "raman_active": false, "kinetic_energy": "Au 89%"}, {"frequency_cm-1": 124, "symmetry": "Eu (⊥ c)", "relative_intensity": 0, "raman_active": false, "kinetic_energy": "Au 93%"}, {"frequency_cm-1": 145, "symmetry": "Au (∥ c)", "relative_intensity": 0, "raman_active": false, "kinetic_energy": "Au 88%"}, {"frequency_cm-1": 163, "symmetry": "Au (∥ c)", "relative_intensity": 0, "raman_active": false, "kinetic_energy": "Au 97%"}, {"frequency_cm-1": 163, "symmetry": "Bu", "relative_intensity": null, "raman_active": false, "kinetic_energy": "Au 95%"}, {"frequency_cm-1": 170, "symmetry": "Eu (⊥ c)", "relative_intensity": 3, "raman_active": false, "kinetic_energy": "Au 89%"}, {"frequency_cm-1": 220, "symmetry": "Eg", "relative_intensity": null, "raman_active": true, "kinetic_energy": "O 59%, Mg 41%"}, {"frequency_cm-1": 225, "symmetry": "Ag", "relative_intensity": null, "raman_active": true, "kinetic_energy": "O 100%"}, {"frequency_cm-1": 237, "symmetry": "Bu", "relative_intensity": null, "raman_active": false, "kinetic_energy": "Au 98%"}, {"frequency_cm-1": 260, "symmetry": "Eu (⊥ c)", "relative_intensity": 28, "raman_active": false, "kinetic_energy": "Mg 72%, O 15%"}, {"frequency_cm-1": 327, "symmetry": "Eg", "relative_intensity": null, "raman_active": true, "kinetic_energy": "Mg 57%, O 43%", "motion": "stretches Mg–O"}, {"frequency_cm-1": 339, "symmetry": "Bg", "relative_intensity": null, "raman_active": true, "kinetic_energy": "O 90%"}, {"frequency_cm-1": 371, "symmetry": "Au (∥ c)", "relative_intensity": 5, "raman_active": false, "kinetic_energy": "O 93%"}, {"frequency_cm-1": 382, "symmetry": "Eu (⊥ c)", "relative_intensity": 35, "raman_active": false, "kinetic_energy": "O 80%", "motion": "stretches Mg–O"}, {"frequency_cm-1": 410, "symmetry": "Bu", "relative_intensity": null, "raman_active": false, "kinetic_energy": "O 94%"}, {"frequency_cm-1": 494, "symmetry": "Bg", "relative_intensity": null, "raman_active": true, "kinetic_energy": "O 99%", "motion": "stretches Au–O"}, {"frequency_cm-1": 503, "symmetry": "Eg", "relative_intensity": null, "raman_active": true, "kinetic_energy": "O 98%", "motion": "stretches Au–O and Mg–O"}, {"frequency_cm-1": 515, "symmetry": "Ag", "relative_intensity": null, "raman_active": true, "kinetic_energy": "O 100%", "motion": "stretches Au–O"}, {"frequency_cm-1": 535, "symmetry": "Bu", "relative_intensity": null, "raman_active": false, "kinetic_energy": "O 94%", "motion": "stretches Au–O"}, {"frequency_cm-1": 550, "symmetry": "Eu (⊥ c)", "relative_intensity": 66, "raman_active": false, "kinetic_energy": "O 88%", "motion": "stretches Au–O"}, {"frequency_cm-1": 565, "symmetry": "Au (∥ c)", "relative_intensity": 10, "raman_active": false, "kinetic_energy": "O 86%", "motion": "stretches Au–O"}, {"frequency_cm-1": 575, "symmetry": "Ag", "relative_intensity": null, "raman_active": true, "kinetic_energy": "O 100%", "motion": "stretches Au–O"}, {"frequency_cm-1": 591, "symmetry": "Eg", "relative_intensity": null, "raman_active": true, "kinetic_energy": "O 100%", "motion": "stretches Au–O"}, {"frequency_cm-1": 612, "symmetry": "Eu (⊥ c)", "relative_intensity": 84, "raman_active": false, "kinetic_energy": "O 92%", "motion": "stretches Au–O"}, {"frequency_cm-1": 613, "symmetry": "Au (∥ c)", "relative_intensity": 100, "raman_active": false, "kinetic_energy": "O 91%", "motion": "stretches Au–O"}, {"frequency_cm-1": 625, "symmetry": "Bu", "relative_intensity": null, "raman_active": false, "kinetic_energy": "O 94%", "motion": "stretches Au–O"}, {"frequency_cm-1": 626, "symmetry": "Bg", "relative_intensity": null, "raman_active": true, "kinetic_energy": "O 100%", "motion": "stretches Au–O"}]}}, "ground_state": {"method": "r²SCAN", "program": "dft", "energy_above_hull_meV_per_atom": 0, "magnetic_order": "none"}, "notes_on_the_results": {"notes": ["The second strongest line, at 612 cm⁻¹, is 84% as strong as the strongest, so a small error could make them change places. No line or strength counts as a value, since the structure is unstable.", "The Born charges, as means over directions and each element's atoms, are 2.44 for Mg, 2.06 for Au and −1.64 for O. A line's dipole needn't follow from the mean Born charges, since their principal values run from 0.49 to 3.07 for Au and from −2.64 to −0.83 for O.", "An imaginary frequency means that in r²SCAN the crystal would distort along that vibration. Moving the atoms along the vibration at 75i cm⁻¹ would lower the space group to I4_1."]}, "run_times": {"this_property": ["r²SCAN DFPT Γ-point phonons, permittivity and Born charges with their ground state (14 atoms, 5×5×5 k-mesh, further k-points of its own for the field's response): 33 s on 16 vCPUs (AMD EPYC)."]}}